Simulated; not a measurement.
{"material": "Pnnm CuSe₂(010) on P3₁21 GeO₂(10-10)", "family": "metals on semiconductors and insulators", "design": {"substrate": "GeO2 P3_121", "film": "CuSe2", "fit": 1}, "method": "One abrupt interface between two stoichiometric slabs in vacuum, at 0 K, with the film strained to the substrate. Indices are on the axes of each space group's standard setting. Each crystal was relaxed beforehand in r²SCAN+rVV10 in VASP. The learned potential PET-MAD ranked its faces and endings, and with D3 chose the arrangement, and but for magnetic metals and some other magnets set the film's thinning and inner displacements and each slab's far face, which DFT holds as they are. r²SCAN+rVV10 in our DFT code (PAW, 480 eV, dipole correction) relaxed up to 6 Å on each side of the interface, and the same atoms of each slab alone, for up to three pairs of endings. The values are those of the pair whose joined cell has the lowest energy in that DFT, once their unlike far faces are allowed for. The joined cells have the same atoms, and what one far face costs more than another is taken from single points of the same method, on slabs as wide as one repeat of the ending, which have those far faces, as the potential relaxed them, under the same top. Band edges are those of the unstrained bulk crystals in HSE06, plus any spin–orbit shift, lined up by the atoms' potentials in each slab's middle, and followed to the interface along any field there. The spin–orbit shifts of GeO₂ are from r²SCAN in VASP.", "check_against_measurements": {"summary": "The barriers were compared with published measurements on 249 pairs, whatever face was measured and with a pair's two barriers related by its measured gap, and were 0.45 eV off for electrons and 0.53 for holes (root mean square), with the largest misses on wide gaps. Their differences between two substrates under one metal beat predicting none, though for electrons only narrowly without the gaps of over 5 eV, but those between two metals on one substrate didn't: they were 0.44 eV off against 0.38, though 70% of those measured at 0.2 eV or more had the right sign. The works were compared with those of 62 pairs, mostly from liquid drops on ceramics or glass and then raised by 28% (the median by which the solid metals' calculated surface energies exceed their liquids' measured surface tensions), and were 0.76 J/m² too high on average, most of all on nitrides, SiC and diamond, and their differences were worse than predicting none (1.04 against 0.54 J/m²). The dipole is unchecked. Where two metals' barriers were calculated to differ by 0.65 eV or more, the measured difference was typically a third of that, so a ranking of metals is the calculation's, and may not hold in real contacts. The 25 electron barriers that were calculated at 0.6 eV or less, with 1.5 eV or more for holes, were 0.5 eV too low on average. About a fifth of the library was added after this comparison: most of its magnets, ordered alloys and semimetals, every crystal of over 24 atoms, and those with Pr, Nd or a noble gas. Eleven electron barriers with those metals, seven of them Cr's, were then 0.77 eV off, or 0.43 without Cr on BN, which was 2.2 eV too low. Three more were stopped unfinished.", "properties": {"electron barrier": {"bar": "missed, with an error in a change of substrate of 0.63 eV, against a bar of 0.40 and 1.31 for predicting no change", "least_change_taken_as_resolved": "0.65 eV"}, "hole barrier": {"bar": "missed, with an error in a change of substrate of 0.80 eV, against a bar of 0.40 and 1.71 for predicting no change", "least_change_taken_as_resolved": "0.8 eV"}}, "failed": {"a barrier's change between two metals on one substrate": "an error of 0.44 eV, against a bar of 0.40 and 0.38 for predicting no change", "work of separation": "an error in a change of 1.04 J/m², against a bar of 0.45 and 0.54 for predicting no change"}}, "known_limit": "Against measurements of liquid metals on crystals with a gap, this method's works of separation did worse than predicting no change. They are those of ideal, clean faces, and can be many times the measured ones, above all on diamond, SiC and nitrides.", "warnings": ["Nothing tests how far the two crystals would react in time, or whether this interface could be grown. Other faces, endings or oxygen contents can give very different values."], "caution": "Some of these results are doubtful; see the notes after them.", "substrate": {"formula": "GeO2", "space_group": "P3_121", "lattice_lengths_A": [4.927, 4.927, 5.651], "face": "(10-10)", "cells_in_the_ending": 1, "outer_planes_before_relaxing": "O, Ge at 0.4 Å, O at 0.7 Å, O at 1.7 Å", "on_the_relaxed_bare_face": "each element's outermost atom lies at a depth of 0.0 Å for O and 0.9 Å for Ge", "hse06_gap_eV": 5.43, "r2scan_rvv10_gap_without_spin_orbit_coupling_eV": 4.14, "spin_orbit_coupling_included": true, "bare_ionisation_energy_eV": 9.7, "bare_electron_affinity_eV": 4.26}, "film": {"formula": "CuSe2", "space_group": "Pnnm", "lattice_lengths_A": [5.006, 6.195, 3.737], "face": "(010)", "cells_in_the_ending": 1, "outer_planes_before_relaxing": "Se, Cu at 0.7 Å, Se at 1.4 Å", "on_the_relaxed_bare_face": "each element's outermost atom lies at a depth of 0.0 Å for Se and 0.9 Å for Cu", "note": "The lattice lengths are the unstrained crystal's, and the bare levels the strained film's.", "bare_work_function_eV": 5.15}, "fit": "3 cells of CuSe₂(010) on 2 of GeO₂(10-10), with [100] along [1-210], in 55.7 Å² and 126 atoms; the film is strained by +0.8% and −1.6% in the plane and +0.9% along its normal", "values": {"electron_barrier_eV": 1.66, "hole_barrier_eV": 3.77, "work_of_separation_J_per_m2": 0.13, "shortest_distance_across_A": 1.94, "interface_dipole_eV": -0.78}, "standard_errors": {}, "definitions": {"electron_barrier_eV": "The substrate's conduction edge less the Fermi level.", "hole_barrier_eV": "The Fermi level less the substrate's valence edge.", "work_of_separation_J_per_m2": "The energy to part the interface into two relaxed slabs, with the film still strained.", "shortest_distance_across_A": "The shortest distance between an atom of the substrate and one of the film.", "interface_dipole_eV": "How far joining raises the film's levels against the substrate's, from where a common vacuum level puts them."}, "search": ["the learned potential PET-MAD, with D3's dispersion, relaxed 32 placings of 2 pairs of endings, and has a work of separation of 0.12 J/m² for this one", "GeO₂ ends, before relaxing and in one cell of its face, in O, Ge at 0.4 Å, O at 0.7 Å, O at 1.7 Å", "CuSe₂ ends, before relaxing and in one cell of its face, in Se, Cu at 0.7 Å, Se at 1.4 Å"], "other_endings": null, "bonding": "shortest distance across 1.94 Å (Cu–O, the film's atom first); contacts within 1.17 times their covalent radii and 0.7 Å of both atoms' shortest: Cu–O 3.6 per nm² at 1.94–1.96 Å, Se–Ge 3.6 per nm² at 2.43–2.44 Å", "structure": {"cell_A": [[4.927, 0.0, 0.0], [0.0, 11.301, 0.0], [0.0, 0.0, 46.08]], "symbols": "O O Ge Ge O O O Ge O O O Ge Ge O O O Ge O O O Ge Ge O O O Ge O O O Ge Ge O O O Ge O O O Ge Ge O O O Ge O O O Ge Ge O O O Ge O O O Ge Ge O O O Ge O O O Ge Ge O O O Ge O O O Ge Ge O O O Ge O O O Ge Ge O O O Ge O Se Cu Se Se Cu Se Se Cu Se Se Cu Se Se Cu Se Se Cu Se Se Cu Se Se Cu Se Se Cu Se Se Cu Se Se Cu Se Se Cu Se", "substrate_atoms": 90, "positions_from_the_learned_potential_A": [[1.28, 1.76, 6.67], [1.88, 4.44, 7.07], [3.36, 4.08, 7.81], [1.12, 0.38, 7.55], [4.4, 5.41, 7.92], [3.79, 2.59, 8.5], [1.83, 0.46, 9.23], [2.71, 1.86, 9.72], [1.73, 3.27, 10.09], [3.75, 1.38, 11.03], [4.37, 4.26, 11.39], [1.1, 3.77, 11.64], [3.56, 0.0, 12.09], [1.91, 5.16, 12.32], [1.3, 2.37, 12.67], [4.19, 0.49, 13.64], [0.26, 1.88, 13.99], [4.19, 3.28, 14.34], [1.3, 1.4, 15.31], [1.91, 4.26, 15.66], [3.56, 3.77, 15.9], [1.1, 0.0, 16.35], [4.37, 5.16, 16.59], [3.76, 2.37, 16.94], [1.73, 0.49, 17.91], [2.73, 1.88, 18.26], [1.73, 3.28, 18.61], [3.76, 1.4, 19.58], [4.37, 4.26, 19.93], [1.1, 3.77, 20.16], [3.56, 0.0, 20.62], [1.91, 5.16, 20.86], [1.3, 2.37, 21.21], [4.21, 0.46, 22.18], [0.29, 1.85, 22.52], [4.19, 3.23, 22.85], [1.29, 1.37, 23.88], [1.86, 4.23, 24.07], [3.52, 3.78, 24.35], [1.18, 0.04, 25.0], [4.33, 5.18, 25.01], [3.64, 2.46, 25.49], [1.78, 0.61, 26.56], [2.59, 2.15, 26.85], [1.54, 3.35, 27.46], [1.28, 7.41, 6.67], [1.88, 10.09, 7.07], [3.36, 9.73, 7.81], [1.12, 6.03, 7.55], [4.4, 11.06, 7.92], [3.79, 8.24, 8.5], [1.83, 6.11, 9.23], [2.71, 7.51, 9.72], [1.73, 8.92, 10.09], [3.75, 7.03, 11.03], [4.37, 9.92, 11.39], [1.1, 9.42, 11.64], [3.56, 5.65, 12.09], [1.91, 10.81, 12.32], [1.3, 8.02, 12.67], [4.19, 6.14, 13.64], [0.26, 7.53, 13.99], [4.19, 8.93, 14.34], [1.3, 7.05, 15.31], [1.91, 9.91, 15.66], [3.56, 9.42, 15.9], [1.1, 5.65, 16.35], [4.37, 10.81, 16.59], [3.76, 8.02, 16.94], [1.73, 6.14, 17.91], [2.73, 7.53, 18.26], [1.73, 8.93, 18.61], [3.76, 7.05, 19.58], [4.37, 9.91, 19.93], [1.1, 9.42, 20.16], [3.56, 5.65, 20.62], [1.91, 10.81, 20.86], [1.3, 8.02, 21.21], [4.18, 6.16, 22.17], [0.26, 7.55, 22.52], [4.23, 8.94, 22.98], [1.31, 7.05, 23.82], [2.0, 9.91, 24.42], [3.66, 9.41, 24.56], [1.08, 5.62, 24.78], [4.47, 10.79, 25.27], [3.8, 7.99, 25.59], [1.73, 5.99, 26.34], [2.77, 7.32, 26.83], [1.79, 8.43, 27.68], [2.12, 7.78, 39.41], [3.46, 9.66, 38.5], [0.16, 7.78, 38.11], [2.55, 9.66, 36.2], [1.03, 7.78, 35.55], [4.44, 9.66, 34.82], [1.99, 7.73, 33.09], [3.52, 9.65, 32.48], [0.15, 7.77, 31.64], [2.68, 9.75, 30.16], [1.0, 7.87, 29.36], [4.43, 9.77, 28.68], [2.12, 0.24, 39.41], [3.46, 2.13, 38.5], [0.16, 0.24, 38.11], [2.55, 2.13, 36.2], [1.03, 0.24, 35.55], [4.44, 2.12, 34.82], [1.96, 0.24, 33.24], [3.51, 2.15, 32.46], [0.08, 0.25, 31.87], [2.52, 1.87, 30.16], [0.95, 0.12, 29.59], [4.28, 1.94, 28.62], [2.12, 4.01, 39.41], [3.46, 5.89, 38.5], [0.16, 4.01, 38.11], [2.55, 5.89, 36.2], [1.03, 4.01, 35.55], [4.44, 5.89, 34.82], [1.99, 4.04, 33.05], [3.51, 5.89, 32.27], [0.17, 4.02, 31.54], [2.52, 5.88, 29.89], [1.25, 3.84, 29.32], [4.25, 6.1, 28.32]], "relaxed_positions_A": [[1.28, 1.76, 6.67], [1.88, 4.44, 7.07], [3.36, 4.08, 7.81], [1.12, 0.38, 7.55], [4.4, 5.41, 7.92], [3.79, 2.59, 8.5], [1.83, 0.46, 9.23], [2.71, 1.86, 9.72], [1.73, 3.27, 10.09], [3.75, 1.38, 11.03], [4.37, 4.26, 11.39], [1.1, 3.77, 11.64], [3.56, 0.0, 12.09], [1.91, 5.16, 12.32], [1.3, 2.37, 12.67], [4.19, 0.49, 13.64], [0.26, 1.88, 13.99], [4.19, 3.28, 14.34], [1.3, 1.4, 15.31], [1.91, 4.26, 15.66], [3.56, 3.77, 15.9], [1.1, 0.0, 16.35], [4.37, 5.16, 16.59], [3.76, 2.37, 16.94], [1.73, 0.49, 17.91], [2.73, 1.88, 18.26], [1.73, 3.28, 18.61], [3.76, 1.4, 19.58], [4.37, 4.26, 19.93], [1.1, 3.77, 20.16], [3.56, 0.0, 20.62], [1.91, 5.16, 20.86], [1.3, 2.37, 21.21], [4.21, 0.46, 22.17], [0.29, 1.85, 22.53], [4.18, 3.23, 22.83], [1.29, 1.38, 23.88], [1.86, 4.23, 24.03], [3.51, 3.78, 24.33], [1.18, 0.04, 25.0], [4.32, 5.18, 24.99], [3.64, 2.45, 25.46], [1.79, 0.6, 26.55], [2.61, 2.15, 26.85], [1.52, 3.35, 27.39], [1.28, 7.41, 6.67], [1.88, 10.09, 7.07], [3.36, 9.73, 7.81], [1.12, 6.03, 7.55], [4.4, 11.06, 7.92], [3.79, 8.24, 8.5], [1.83, 6.11, 9.23], [2.71, 7.51, 9.72], [1.73, 8.92, 10.09], [3.75, 7.03, 11.03], [4.37, 9.92, 11.39], [1.1, 9.42, 11.64], [3.56, 5.65, 12.09], [1.91, 10.81, 12.32], [1.3, 8.02, 12.67], [4.19, 6.14, 13.64], [0.26, 7.53, 13.99], [4.19, 8.93, 14.34], [1.3, 7.05, 15.31], [1.91, 9.91, 15.66], [3.56, 9.42, 15.9], [1.1, 5.65, 16.35], [4.37, 10.81, 16.59], [3.76, 8.02, 16.94], [1.73, 6.14, 17.91], [2.73, 7.53, 18.26], [1.73, 8.93, 18.61], [3.76, 7.05, 19.58], [4.37, 9.91, 19.93], [1.1, 9.42, 20.16], [3.56, 5.65, 20.62], [1.91, 10.81, 20.86], [1.3, 8.02, 21.21], [4.18, 6.16, 22.17], [0.26, 7.55, 22.52], [4.22, 8.95, 22.96], [1.31, 7.05, 23.81], [1.99, 9.92, 24.38], [3.65, 9.41, 24.55], [1.07, 5.61, 24.77], [4.47, 10.79, 25.25], [3.8, 7.98, 25.55], [1.73, 5.98, 26.32], [2.78, 7.31, 26.81], [1.78, 8.43, 27.63], [2.1, 7.79, 39.42], [3.44, 9.67, 38.51], [0.14, 7.78, 38.12], [2.53, 9.67, 36.21], [1.01, 7.79, 35.56], [4.42, 9.67, 34.83], [1.97, 7.74, 33.09], [3.49, 9.66, 32.51], [0.15, 7.77, 31.62], [2.7, 9.73, 30.15], [1.04, 7.85, 29.32], [4.47, 9.75, 28.69], [2.1, 0.25, 39.42], [3.44, 2.13, 38.51], [0.14, 0.25, 38.12], [2.53, 2.13, 36.21], [1.01, 0.25, 35.56], [4.42, 2.13, 34.83], [1.94, 0.24, 33.24], [3.49, 2.14, 32.47], [0.07, 0.24, 31.87], [2.52, 1.9, 30.15], [0.99, 0.13, 29.59], [4.3, 1.97, 28.6], [2.1, 4.02, 39.42], [3.44, 5.9, 38.51], [0.14, 4.02, 38.12], [2.53, 5.9, 36.21], [1.01, 4.02, 35.56], [4.42, 5.9, 34.83], [1.99, 4.05, 33.02], [3.53, 5.9, 32.32], [0.18, 4.03, 31.53], [2.51, 5.88, 29.87], [1.26, 3.86, 29.26], [4.26, 6.09, 28.3]], "largest_force_eV_per_A": 0.063}, "notes_on_the_results": {"warnings": ["Alone, the slab of GeO₂ has states deep in its gap, as a face that isn't fully reconstructed does. Its bare levels, the dipole and the work may therefore be far from a real surface's, and so may the line-up where the crystals hardly bond.", "Alone, the slab of GeO₂ has rearranged, moving an atom of Ge by 1.6 Å. Its bare levels are that slab's, and the work is measured against it.", "The comparison with measurements ranked the pairs of endings by their works of separation less the learned potential's costs of cutting their faces, and wasn't repeated with this ranking."], "why_null": "Values of other_endings that aren't known to be sound are left out."}, "run_times": ["structure search with the learned potential PET-MAD and D3 (126 atoms): 498 s on 16 vCPUs (AMD EPYC).", "r²SCAN+rVV10 potentials and edges of a bulk crystal in our DFT code (9 atoms): 4 s on 16 vCPUs (AMD EPYC).", "HSE06 band edges of a bulk crystal in our DFT code (9 atoms): 9 s on 16 vCPUs (AMD EPYC).", "r²SCAN+rVV10 relaxation of a slab in our DFT code, 5 runs (36 to 126 atoms): 79 to 499 s each on 16 vCPUs (AMD EPYC, Intel Xeon).", "r²SCAN+rVV10 single point of a slab in our DFT code, 5 runs (36 to 126 atoms): 91 to 707 s each on 16 vCPUs (AMD EPYC, Intel Xeon).", "r²SCAN+rVV10 single points of two or three slabs that differ in their far faces, for the ranking, in our DFT code (45 to 54 atoms): 182 s on 16 vCPUs (Intel Xeon).", "HSE06 band edges of GeO₂, at listed points and over the zone, in our DFT code (9 atoms): 12 s on 16 vCPUs (Intel Xeon)."]}